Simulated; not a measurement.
{"series": "Thermal ALD on Co(0001) with H2", "what_changes": "the metal's precursor", "about": "These values are gathered from the members' own records, and the series may have further members that aren't given here. A pair of members is compared in the methods that have both. The methods disagree on it if two put it in opposite orders, each by more than any stated margin, and it's otherwise too close to tell if one is within that margin. Signs are counted likewise. A percentage is null where the mean size is within the margin. Agreement between methods doesn't show that they're right.", "quantities": [{"quantity": "the lowest temperature at which the film grows, limited or not, in K", "methods_and_checks": ["Our own mean-field simulations of thermal ALD on one face of the film, every 25 °C from 50 to 650 °C, with rate constants from plane-wave DFT: rev-vdW-DF2's structures and vibrations, and each functional's single points. Doses are 10 Pa of the precursor for 2 s and 100 Pa of each co-reactant for 10 s. optB88-vdW is close kin to rev-vdW-DF2, and RPBE has no dispersion, which can give a molecule a false barrier to landing. The model has only the film's own surface and buries free carbon only where a quantity says so, so it can miss the decomposition that ends a real window. It assumes that by-products never return, so that an uphill cycle can run, that a dose of Si or B limits itself, and that just one layer of a compound film can react in a cycle, and mixes freely. It also assumes that H and a co-reactant's own species don't crowd the precursor's, though in DFT's layers they do. Many windows rest on that, so a note gives rev-vdW-DF2's value with shared crowding where it differs. Each cycle has its own list of steps, whose choice can change a carbon-bearing precursor's growth hundreds of times, and decide whether there is any. A full layer can jam, since a step's products need their whole size in it, which can give a false lack of growth. Growth counts as the film's where it's near its composition, the precursor doesn't go on depositing with its residues, and no one foreign solid stays favoured, with over one atom a nm² of its foreign elements on the face, through all the doses (in unlimited growth, the precursor's) of the last cycle, or of most of the last ones where they swing. One usually is after some dose, so a real film may be impure. Growth doesn't count as self-limited where a longer dose of the precursor, or of a co-reactant with Al or Zn, was found to raise the deposit steeply, to several layers. All four functionals put every checked deposition from a halide, a carbonyl or RuO4 too far uphill, by about half of its enthalpy's mean size, so a lack of growth, or etching, may be false even where they agree. This model missed our pass mark against published processes (70% of each outcome right, and temperatures within 50 K, better than guessing their median and 75% in order). So did an earlier version, whose cases guided its changes. It ran at its own doses, on flat faces, and is fitted to no case, but wasn't built blind to any. Growth counted, self-limited or not, at any temperature that the paper tried, unless one foreign solid stayed favoured. The figures are rev-vdW-DF2's. Its new cases are too few for a pass. Of 6 processes that grew the metal, it grew it in 3, but all of those are just old cases with one more dose. In 6 that grew an oxide or a nitride, it grew no metal, but nothing else either. For 7 precursors, its temperatures of decomposition were a mean 219 K from the published ones (42% of the absolute temperature; +162 K with its sign), or 120 K (23%; +40 K) if their carbon can become graphite, against 85 K for guessing their median. Many of the published ones are only upper bounds, and one is disputed. On the old cases, which are no test of the changes, it grew the metal in 19 of the 24 that did (RPBE in 4, and rev-vdW-DF2 in 2 if every adsorbate crowds every other), and wrongly in 3 of the 11 that didn't. It was off by 78 K (16%; +58 K) in 18 lowest reported temperatures of growth, against 47 K for guessing, and by 267 K (50%; +255 K) in 8 of decomposition, or 126 K (24%; +37 K) with graphite, against 86 K. Temperatures outside 50 to 650 °C count as those ends, and without graphite 9 of the 15 precursors didn't decompose below 650 °C. Most of the processes that grew the metal burn the ligands of Ru, Rh or Ir, and none confirms the model's growth from a chloride, or of a silicide or an aluminide. The model also missed our pass mark on published processes for Co, Cu, Ni, Pt, W and four nitrides, with no silicide or aluminide among them. They were listed beforehand, but the model was then changed after runs on closely related cycles, and a few weren't calculated. In rev-vdW-DF2 it grew the metal in 13 of 15 that did (7 if every adsorbate crowds every other, and 4 in RPBE), though two of those were only a Cu precursor's own decomposition. The count stayed at 13 until more of nitrogen's steps were added, which made it 14, but that came after these results had been seen, so the gain is no test. It grew the metal in just 2 of 12 more that had been set aside as poorer tests. It grew a conducting nitride in 2 of 10 that did, and only from 450 °C. Of 28 that gave an oxide, another nitride or nothing, it wrongly grew the conductor in 11 (4 with that crowding), and nothing in 14. With O₂ or O₃ as the only co-reactant, all 12 processes of Co, Cu, Ni and W really gave oxides, but it gave the metal in 7. It was off by a mean 122 K (23% of the absolute temperature; +89 K with its sign) in 11 lowest reported temperatures of growth, most of all on the nitrides, against 79 K for guessing their median. In 11 temperatures of decomposition, many only bounds and none on Cu or Ni, it was off by 264 K (51%; +264 K), or 135 K (26%; +84 K) with graphite, against 66 K. Those figures count as 650 °C the 2 that didn't grow below that, and the 7 that didn't decompose (1 with graphite)."], "members": [{"member": "Co(CH2CHCH2)(CO)3", "note": "None up to 923 K in r²SCAN+rVV10. With shared crowding, 448 K. The cycles already deposit from 373 K in rev-vdW-DF2 (solid C), 348 K in r²SCAN+rVV10 (solid C), 373 K in optB88-vdW (solid C) and 448 K in RPBE (solid C), and only the favouring of that solid keeps this from counting. How much of it would form wasn't calculated. At 350 °C rev-vdW-DF2 favours solid C after Co(CH2CHCH2)(CO)3, by 1.08 eV an atom. The model keeps such atoms on top, for another dose to remove, so a real film may be less pure, or that solid. With no Hubbard U, rev-vdW-DF2 forms CoO from its elements with a static energy of -1.58 eV, 32% less in size than r²SCAN+rVV10's -2.33, so it may miss an oxide. The precursor's carbon has no sink in the model's main runs, so any that stays shuts the face, and limits the growth by assumption. A lack of deposition by the precursor alone, or a window's upper end, is therefore no sign that it's stable. In the other limit, if its carbon can also become graphite with no barrier, which may be too easy, the precursor alone first goes on depositing at 100 °C in rev-vdW-DF2. Only bare C atoms and chains become graphite, so any other fragments can jam the face, and delay that by over 100 K. Near or below the simulated amounts of C*, DFT's layers rebuild the face or react, so their saturation is unsure, and a real face may go on reacting.", "rev-vdW-DF2": 573.0, "optB88-vdW": 523.0, "RPBE": 523.0}, {"member": "Co(CO)3(NO)", "note": "None up to 923 K in optB88-vdW. In optB88-vdW it may lie at a temperature above 673 K whose equations couldn't be integrated. How much of it would form wasn't calculated. With no Hubbard U, rev-vdW-DF2 forms CoO from its elements with a static energy of -1.58 eV, 32% less in size than r²SCAN+rVV10's -2.33, so it may miss an oxide. The precursor's carbon has no sink in the model's main runs, so any that stays shuts the face, and limits the growth by assumption. A lack of deposition by the precursor alone, or a window's upper end, is therefore no sign that it's stable. In the other limit, if its carbon can also become graphite with no barrier, which may be too easy, the precursor alone first goes on depositing at 225 °C in rev-vdW-DF2. Only bare C atoms and chains become graphite, so any other fragments can jam the face, and delay that by over 100 K.", "rev-vdW-DF2": 923.0, "r²SCAN+rVV10": 773.0, "RPBE": 498.0}, {"member": "Co(EtCp)2", "note": "None up to 923 K in RPBE. With shared crowding, 523 K. How much of it would form wasn't calculated. At 350 °C rev-vdW-DF2 favours solid C after Co(EtCp)2, by 0.90 eV an atom. The model keeps such atoms on top, for another dose to remove, so a real film may be less pure, or that solid. The precursor's carbon has no sink in the model's main runs, so any that stays shuts the face, and limits the growth by assumption. A lack of deposition by the precursor alone, or a window's upper end, is therefore no sign that it's stable. Only bare C atoms and chains become graphite, so any other fragments can jam the face, and delay that by over 100 K. Near or below the simulated amounts of C*, DFT's layers rebuild the face or react, so their saturation is unsure, and a real face may go on reacting.", "rev-vdW-DF2": 573.0, "r²SCAN+rVV10": 648.0, "optB88-vdW": 548.0}, {"member": "Co(Me-amd)2", "note": "None up to 923 K in RPBE. The cycles already deposit from 498 K in rev-vdW-DF2 (solid C) and 548 K in optB88-vdW (solid C), and only the favouring of that solid keeps this from counting. How much of it would form wasn't calculated. At 350 °C rev-vdW-DF2 favours solid C after Co(Me-amd)2, by 0.81 eV an atom. The model keeps such atoms on top, for another dose to remove, so a real film may be less pure, or that solid. The precursor's carbon has no sink in the model's main runs, so any that stays shuts the face, and limits the growth by assumption. A lack of deposition by the precursor alone, or a window's upper end, is therefore no sign that it's stable. In the other limit, if its carbon can also become graphite with no barrier, which may be too easy, the precursor alone first goes on depositing at 250 °C in rev-vdW-DF2. Only bare C atoms and chains become graphite, so any other fragments can jam the face, and delay that by over 100 K. Each functional takes free Co(Me-amd)2 at its own lowest spin, with 1 unpaired electron in rev-vdW-DF2, but 3 in r²SCAN+rVV10. On the face they all began from rev-vdW-DF2's spin, so one that favours another may bind it too weakly, by up to several tenths of an eV. Near or below the simulated amounts of C*, DFT's layers rebuild the face or react, so their saturation is unsure, and a real face may go on reacting.", "rev-vdW-DF2": 573.0, "r²SCAN+rVV10": 548.0, "optB88-vdW": 598.0}, {"member": "Co(acac)2", "note": "None up to 923 K in RPBE. The cycles already deposit from 423 K in rev-vdW-DF2 (solid C), 448 K in r²SCAN+rVV10 (solid C) and 423 K in optB88-vdW (solid C), and only the favouring of that solid keeps this from counting. How much of it would form wasn't calculated. At 350 °C rev-vdW-DF2 favours solid C after Co(acac)2, by 0.82 eV an atom. The model keeps such atoms on top, for another dose to remove, so a real film may be less pure, or that solid. With no Hubbard U, rev-vdW-DF2 forms CoO from its elements with a static energy of -1.58 eV, 32% less in size than r²SCAN+rVV10's -2.33, so it may miss an oxide. The precursor's carbon has no sink in the model's main runs, so any that stays shuts the face, and limits the growth by assumption. A lack of deposition by the precursor alone, or a window's upper end, is therefore no sign that it's stable. Only bare C atoms and chains become graphite, so any other fragments can jam the face, and delay that by over 100 K. Each functional takes free Co(acac)2 at its own lowest spin, with 1 unpaired electron in rev-vdW-DF2, but 3 in r²SCAN+rVV10. On the face they all began from rev-vdW-DF2's spin, so one that favours another may bind it too weakly, by up to several tenths of an eV. Near or below the simulated amounts of C*, DFT's layers rebuild the face or react, so their saturation is unsure, and a real face may go on reacting.", "rev-vdW-DF2": 573.0, "r²SCAN+rVV10": 623.0, "optB88-vdW": 523.0}, {"member": "Co(acac)3", "note": "None up to 923 K in RPBE. With shared crowding, 498 K. How much of it would form wasn't calculated. At 350 °C rev-vdW-DF2 favours solid C after Co(acac)3, by 0.74 eV an atom. The model keeps such atoms on top, for another dose to remove, so a real film may be less pure, or that solid. With no Hubbard U, rev-vdW-DF2 forms CoO from its elements with a static energy of -1.58 eV, 32% less in size than r²SCAN+rVV10's -2.33, so it may miss an oxide. As the precursor lands, a ligand already lets go of much of its hold on the metal, so its binding includes that, and its first barriers aren't those of the whole molecule. Whether a search finds such a form is partly chance, and can make similar precursors' binding differ by over 2 eV. The precursor's carbon has no sink in the model's main runs, so any that stays shuts the face, and limits the growth by assumption. A lack of deposition by the precursor alone, or a window's upper end, is therefore no sign that it's stable. Only bare C atoms and chains become graphite, so any other fragments can jam the face, and delay that by over 100 K. At 250 °C in r²SCAN+rVV10 the cycles don't settle, but swing, and their mean is given. Such swings need the model's uniform layer, and may not be real. Near or below the simulated amounts of C*, DFT's layers rebuild the face or react, so their saturation is unsure, and a real face may go on reacting.", "rev-vdW-DF2": 573.0, "r²SCAN+rVV10": 598.0, "optB88-vdW": 523.0}, {"member": "Co(iPr-amd)2", "note": "None up to 923 K in RPBE. With shared crowding, 523 K. The cycles already deposit from 448 K in r²SCAN+rVV10 (solid C), and only the favouring of that solid keeps this from counting. How much of it would form wasn't calculated. At 350 °C rev-vdW-DF2 favours solid C after Co(iPr-amd)2, by 0.70 eV an atom. The model keeps such atoms on top, for another dose to remove, so a real film may be less pure, or that solid. As the precursor lands, a ligand already lets go of much of its hold on the metal, so its binding includes that, and its first barriers aren't those of the whole molecule. Whether a search finds such a form is partly chance, and can make similar precursors' binding differ by over 2 eV. The precursor's carbon has no sink in the model's main runs, so any that stays shuts the face, and limits the growth by assumption. A lack of deposition by the precursor alone, or a window's upper end, is therefore no sign that it's stable. In the other limit, if its carbon can also become graphite with no barrier, which may be too easy, the precursor alone first goes on depositing at 375 °C in rev-vdW-DF2. Only bare C atoms and chains become graphite, so any other fragments can jam the face, and delay that by over 100 K. Each functional takes free Co(iPr-amd)2 at its own lowest spin, with 1 unpaired electron in rev-vdW-DF2, but 3 in r²SCAN+rVV10 and 3 in RPBE. On the face they all began from rev-vdW-DF2's spin, so one that favours another may bind it too weakly, by up to several tenths of an eV. Near or below the simulated amounts of C*, DFT's layers rebuild the face or react, so their saturation is unsure, and a real face may go on reacting.", "rev-vdW-DF2": 573.0, "r²SCAN+rVV10": 573.0, "optB88-vdW": 548.0}, {"member": "Co(tmeda)Cl2", "note": "With shared crowding, 648 K. The precursor's carbon has no sink in the model's main runs, so any that stays shuts the face, and limits the growth by assumption. A lack of deposition by the precursor alone, or a window's upper end, is therefore no sign that it's stable. In the other limit, if its carbon can also become graphite with no barrier, which may be too easy, the precursor alone still stops up to 650 °C in rev-vdW-DF2. Other residues, or fragments that don't reach bare C, can still shut the face, so that is no sign of stability either.", "rev-vdW-DF2": 598.0, "r²SCAN+rVV10": 673.0, "optB88-vdW": 598.0, "RPBE": 673.0}, {"member": "Co2(CO)8", "note": "Perhaps lower in rev-vdW-DF2, r²SCAN+rVV10, optB88-vdW and RPBE. With no Hubbard U, rev-vdW-DF2 forms CoO from its elements with a static energy of -1.58 eV, 32% less in size than r²SCAN+rVV10's -2.33, so it may miss an oxide. The precursor's carbon has no sink in the model's main runs, so any that stays shuts the face, and limits the growth by assumption. A lack of deposition by the precursor alone, or a window's upper end, is therefore no sign that it's stable. In the other limit, if its carbon can also become graphite with no barrier, which may be too easy, the precursor alone first goes on depositing at 50 °C in rev-vdW-DF2. Only bare C atoms and chains become graphite, so any other fragments can jam the face, and delay that by over 100 K.", "rev-vdW-DF2": 323.0, "r²SCAN+rVV10": 323.0, "optB88-vdW": 323.0, "RPBE": 323.0}, {"member": "CoCl2", "note": "With shared crowding, 523 K. At 250 °C rev-vdW-DF2 favours solid CoCl2 after CoCl2, by 0.04 eV an atom. The model keeps such atoms on top, for another dose to remove, so a real film may be less pure, or that solid. For this halide the functionals may err downhill. rev-vdW-DF2's enthalpy of 1/2 [CoCl2]2(g) → Co(s) + Cl2(g) at 25 °C is 0.99 eV, 40% under ωB97M-V's 1.66 (which uses the metal's measured sublimation), and optB88-vdW's is near it. So their growth, above all by the precursor alone, may be false or begin too cold. In rev-vdW-DF2 CoCl2's dose is over 10,000 times its vapour pressure at 50 to 225 °C, so it would probably just condense there. The model doesn't let it, so any growth there may be false.", "rev-vdW-DF2": 448.0, "r²SCAN+rVV10": 648.0, "optB88-vdW": 448.0, "RPBE": 648.0}, {"member": "CoCp(CO)2", "note": "With shared crowding, 573 K. The cycles already deposit from 373 K in rev-vdW-DF2 (solid C), 348 K in r²SCAN+rVV10 (solid C), 373 K in optB88-vdW (solid C) and 548 K in RPBE (solid C), and only the favouring of that solid keeps this from counting. How much of it would form wasn't calculated. At 375 °C rev-vdW-DF2 favours solid C after CoCp(CO)2, by 1.15 eV an atom. The model keeps such atoms on top, for another dose to remove, so a real film may be less pure, or that solid. With no Hubbard U, rev-vdW-DF2 forms CoO from its elements with a static energy of -1.58 eV, 32% less in size than r²SCAN+rVV10's -2.33, so it may miss an oxide. The precursor's carbon has no sink in the model's main runs, so any that stays shuts the face, and limits the growth by assumption. A lack of deposition by the precursor alone, or a window's upper end, is therefore no sign that it's stable. In the other limit, if its carbon can also become graphite with no barrier, which may be too easy, the precursor alone first goes on depositing at 225 °C in rev-vdW-DF2. Only bare C atoms and chains become graphite, so any other fragments can jam the face, and delay that by over 100 K. Near or below the simulated amounts of C*, DFT's layers rebuild the face or react, so their saturation is unsure, and a real face may go on reacting.", "rev-vdW-DF2": 598.0, "r²SCAN+rVV10": 423.0, "optB88-vdW": 623.0, "RPBE": 673.0}, {"member": "CoCp2", "note": "None up to 923 K in RPBE. With shared crowding, 573 K. How much of it would form wasn't calculated. At 375 °C rev-vdW-DF2 favours solid C after CoCp2, by 1.12 eV an atom. The model keeps such atoms on top, for another dose to remove, so a real film may be less pure, or that solid. The precursor's carbon has no sink in the model's main runs, so any that stays shuts the face, and limits the growth by assumption. A lack of deposition by the precursor alone, or a window's upper end, is therefore no sign that it's stable. Only bare C atoms and chains become graphite, so any other fragments can jam the face, and delay that by over 100 K. Near or below the simulated amounts of C*, DFT's layers rebuild the face or react, so their saturation is unsure, and a real face may go on reacting.", "rev-vdW-DF2": 598.0, "r²SCAN+rVV10": 423.0, "optB88-vdW": 623.0}, {"member": "CoH(PF3)4", "note": "None up to 923 K in rev-vdW-DF2, r²SCAN+rVV10, optB88-vdW and RPBE. With shared crowding, 323 K. The cycles already deposit from 348 K in rev-vdW-DF2 (solid Co2P), 498 K in r²SCAN+rVV10 (solid Co2P) and 323 K in optB88-vdW (solid Co2P), and only the favouring of that solid keeps this from counting. How much of it would form wasn't calculated. Growth counts as self-limited at 500 to 575 °C in rev-vdW-DF2, though it's unlimited at a lower temperature. Only thresholds tell the two apart, so it may still rise in step with the dose."}], "agreement": {"margin": 25.0, "all methods but RPBE": {"on_each_member's_sign": {"agree": 12, "disagree": 0}, "on_each_pair's_order": {"agree": 21, "disagree": 16, "too_close_to_tell": 28}}, "all methods": {"on_each_member's_sign": {"agree": 12, "disagree": 0}, "on_each_pair's_order": {"agree": 17, "disagree": 20, "too_close_to_tell": 29}}, "optB88-vdW against rev-vdW-DF2": {"on_each_member's_sign": {"agree": 11, "disagree": 0}, "on_each_pair's_order": {"agree": 19, "disagree": 0, "too_close_to_tell": 36}, "mean_difference": -11.4, "mean_absolute_difference_as_percent_of_the_mean_size": 4.6, "mean_absolute_difference_in_changes_between_members_as_percent_of_their_mean_size": 47.6}, "r²SCAN+rVV10 against rev-vdW-DF2": {"on_each_member's_sign": {"agree": 11, "disagree": 0}, "on_each_pair's_order": {"agree": 19, "disagree": 5, "too_close_to_tell": 31}, "mean_difference": -9.09, "mean_absolute_difference_as_percent_of_the_mean_size": 15.0, "mean_absolute_difference_in_changes_between_members_as_percent_of_their_mean_size": 100.0}, "RPBE against rev-vdW-DF2": {"on_each_member's_sign": {"agree": 6, "disagree": 0}, "on_each_pair's_order": {"agree": 5, "disagree": 4, "too_close_to_tell": 6}, "mean_difference": -20.8, "mean_absolute_difference_as_percent_of_the_mean_size": 23.8, "mean_absolute_difference_in_changes_between_members_as_percent_of_their_mean_size": 102.9}}}, {"quantity": "the lowest temperature at which the precursor by itself goes on depositing its metal, or a carbide, nitride, oxide or phosphide of it, in K", "methods_and_checks": ["Our own mean-field simulations of thermal ALD on one face of the film, every 25 °C from 50 to 650 °C, with rate constants from plane-wave DFT: rev-vdW-DF2's structures and vibrations, and each functional's single points. Doses are 10 Pa of the precursor for 2 s and 100 Pa of each co-reactant for 10 s. optB88-vdW is close kin to rev-vdW-DF2, and RPBE has no dispersion, which can give a molecule a false barrier to landing. The model has only the film's own surface and buries free carbon only where a quantity says so, so it can miss the decomposition that ends a real window. It assumes that by-products never return, so that an uphill cycle can run, that a dose of Si or B limits itself, and that just one layer of a compound film can react in a cycle, and mixes freely. It also assumes that H and a co-reactant's own species don't crowd the precursor's, though in DFT's layers they do. Many windows rest on that, so a note gives rev-vdW-DF2's value with shared crowding where it differs. Each cycle has its own list of steps, whose choice can change a carbon-bearing precursor's growth hundreds of times, and decide whether there is any. A full layer can jam, since a step's products need their whole size in it, which can give a false lack of growth. Growth counts as the film's where it's near its composition, the precursor doesn't go on depositing with its residues, and no one foreign solid stays favoured, with over one atom a nm² of its foreign elements on the face, through all the doses (in unlimited growth, the precursor's) of the last cycle, or of most of the last ones where they swing. One usually is after some dose, so a real film may be impure. Growth doesn't count as self-limited where a longer dose of the precursor, or of a co-reactant with Al or Zn, was found to raise the deposit steeply, to several layers. All four functionals put every checked deposition from a halide, a carbonyl or RuO4 too far uphill, by about half of its enthalpy's mean size, so a lack of growth, or etching, may be false even where they agree. This model missed our pass mark against published processes (70% of each outcome right, and temperatures within 50 K, better than guessing their median and 75% in order). So did an earlier version, whose cases guided its changes. It ran at its own doses, on flat faces, and is fitted to no case, but wasn't built blind to any. Growth counted, self-limited or not, at any temperature that the paper tried, unless one foreign solid stayed favoured. The figures are rev-vdW-DF2's. Its new cases are too few for a pass. Of 6 processes that grew the metal, it grew it in 3, but all of those are just old cases with one more dose. In 6 that grew an oxide or a nitride, it grew no metal, but nothing else either. For 7 precursors, its temperatures of decomposition were a mean 219 K from the published ones (42% of the absolute temperature; +162 K with its sign), or 120 K (23%; +40 K) if their carbon can become graphite, against 85 K for guessing their median. Many of the published ones are only upper bounds, and one is disputed. On the old cases, which are no test of the changes, it grew the metal in 19 of the 24 that did (RPBE in 4, and rev-vdW-DF2 in 2 if every adsorbate crowds every other), and wrongly in 3 of the 11 that didn't. It was off by 78 K (16%; +58 K) in 18 lowest reported temperatures of growth, against 47 K for guessing, and by 267 K (50%; +255 K) in 8 of decomposition, or 126 K (24%; +37 K) with graphite, against 86 K. Temperatures outside 50 to 650 °C count as those ends, and without graphite 9 of the 15 precursors didn't decompose below 650 °C. Most of the processes that grew the metal burn the ligands of Ru, Rh or Ir, and none confirms the model's growth from a chloride, or of a silicide or an aluminide. The model also missed our pass mark on published processes for Co, Cu, Ni, Pt, W and four nitrides, with no silicide or aluminide among them. They were listed beforehand, but the model was then changed after runs on closely related cycles, and a few weren't calculated. In rev-vdW-DF2 it grew the metal in 13 of 15 that did (7 if every adsorbate crowds every other, and 4 in RPBE), though two of those were only a Cu precursor's own decomposition. The count stayed at 13 until more of nitrogen's steps were added, which made it 14, but that came after these results had been seen, so the gain is no test. It grew the metal in just 2 of 12 more that had been set aside as poorer tests. It grew a conducting nitride in 2 of 10 that did, and only from 450 °C. Of 28 that gave an oxide, another nitride or nothing, it wrongly grew the conductor in 11 (4 with that crowding), and nothing in 14. With O₂ or O₃ as the only co-reactant, all 12 processes of Co, Cu, Ni and W really gave oxides, but it gave the metal in 7. It was off by a mean 122 K (23% of the absolute temperature; +89 K with its sign) in 11 lowest reported temperatures of growth, most of all on the nitrides, against 79 K for guessing their median. In 11 temperatures of decomposition, many only bounds and none on Cu or Ni, it was off by 264 K (51%; +264 K), or 135 K (26%; +84 K) with graphite, against 66 K. Those figures count as 650 °C the 2 that didn't grow below that, and the 7 that didn't decompose (1 with graphite)."], "members": [{"member": "Co(CH2CHCH2)(CO)3", "note": "No temperature can be given in rev-vdW-DF2, optB88-vdW and RPBE. With shared crowding, 748 K. With no Hubbard U, rev-vdW-DF2 forms CoO from its elements with a static energy of -1.58 eV, 32% less in size than r²SCAN+rVV10's -2.33, so it may miss an oxide. The precursor's carbon has no sink in the model's main runs, so any that stays shuts the face, and limits the growth by assumption. A lack of deposition by the precursor alone, or a window's upper end, is therefore no sign that it's stable. In the other limit, if its carbon can also become graphite with no barrier, which may be too easy, the precursor alone first goes on depositing at 100 °C in rev-vdW-DF2. Only bare C atoms and chains become graphite, so any other fragments can jam the face, and delay that by over 100 K. Near or below the simulated amounts of C*, DFT's layers rebuild the face or react, so their saturation is unsure, and a real face may go on reacting."}, {"member": "Co(CO)3(NO)", "note": "No temperature can be given in RPBE. With no Hubbard U, rev-vdW-DF2 forms CoO from its elements with a static energy of -1.58 eV, 32% less in size than r²SCAN+rVV10's -2.33, so it may miss an oxide. The precursor's carbon has no sink in the model's main runs, so any that stays shuts the face, and limits the growth by assumption. A lack of deposition by the precursor alone, or a window's upper end, is therefore no sign that it's stable. In the other limit, if its carbon can also become graphite with no barrier, which may be too easy, the precursor alone first goes on depositing at 225 °C in rev-vdW-DF2. Only bare C atoms and chains become graphite, so any other fragments can jam the face, and delay that by over 100 K.", "rev-vdW-DF2": 498.0, "r²SCAN+rVV10": 448.0, "optB88-vdW": 498.0}, {"member": "Co(EtCp)2", "note": "No temperature can be given in rev-vdW-DF2, r²SCAN+rVV10, optB88-vdW and RPBE. The precursor's carbon has no sink in the model's main runs, so any that stays shuts the face, and limits the growth by assumption. A lack of deposition by the precursor alone, or a window's upper end, is therefore no sign that it's stable. Only bare C atoms and chains become graphite, so any other fragments can jam the face, and delay that by over 100 K. Near or below the simulated amounts of C*, DFT's layers rebuild the face or react, so their saturation is unsure, and a real face may go on reacting."}, {"member": "Co(Me-amd)2", "note": "No temperature can be given in rev-vdW-DF2, r²SCAN+rVV10, optB88-vdW and RPBE. The precursor's carbon has no sink in the model's main runs, so any that stays shuts the face, and limits the growth by assumption. A lack of deposition by the precursor alone, or a window's upper end, is therefore no sign that it's stable. In the other limit, if its carbon can also become graphite with no barrier, which may be too easy, the precursor alone first goes on depositing at 250 °C in rev-vdW-DF2. Only bare C atoms and chains become graphite, so any other fragments can jam the face, and delay that by over 100 K. Each functional takes free Co(Me-amd)2 at its own lowest spin, with 1 unpaired electron in rev-vdW-DF2, but 3 in r²SCAN+rVV10. On the face they all began from rev-vdW-DF2's spin, so one that favours another may bind it too weakly, by up to several tenths of an eV. Near or below the simulated amounts of C*, DFT's layers rebuild the face or react, so their saturation is unsure, and a real face may go on reacting."}, {"member": "Co(acac)2", "note": "No temperature can be given in rev-vdW-DF2, r²SCAN+rVV10, optB88-vdW and RPBE. With no Hubbard U, rev-vdW-DF2 forms CoO from its elements with a static energy of -1.58 eV, 32% less in size than r²SCAN+rVV10's -2.33, so it may miss an oxide. The precursor's carbon has no sink in the model's main runs, so any that stays shuts the face, and limits the growth by assumption. A lack of deposition by the precursor alone, or a window's upper end, is therefore no sign that it's stable. Only bare C atoms and chains become graphite, so any other fragments can jam the face, and delay that by over 100 K. Each functional takes free Co(acac)2 at its own lowest spin, with 1 unpaired electron in rev-vdW-DF2, but 3 in r²SCAN+rVV10. On the face they all began from rev-vdW-DF2's spin, so one that favours another may bind it too weakly, by up to several tenths of an eV. Near or below the simulated amounts of C*, DFT's layers rebuild the face or react, so their saturation is unsure, and a real face may go on reacting."}, {"member": "Co(acac)3", "note": "No temperature can be given in rev-vdW-DF2, r²SCAN+rVV10, optB88-vdW and RPBE. With no Hubbard U, rev-vdW-DF2 forms CoO from its elements with a static energy of -1.58 eV, 32% less in size than r²SCAN+rVV10's -2.33, so it may miss an oxide. As the precursor lands, a ligand already lets go of much of its hold on the metal, so its binding includes that, and its first barriers aren't those of the whole molecule. Whether a search finds such a form is partly chance, and can make similar precursors' binding differ by over 2 eV. The precursor's carbon has no sink in the model's main runs, so any that stays shuts the face, and limits the growth by assumption. A lack of deposition by the precursor alone, or a window's upper end, is therefore no sign that it's stable. Only bare C atoms and chains become graphite, so any other fragments can jam the face, and delay that by over 100 K. Near or below the simulated amounts of C*, DFT's layers rebuild the face or react, so their saturation is unsure, and a real face may go on reacting."}, {"member": "Co(iPr-amd)2", "note": "No temperature can be given in rev-vdW-DF2, r²SCAN+rVV10, optB88-vdW and RPBE. As the precursor lands, a ligand already lets go of much of its hold on the metal, so its binding includes that, and its first barriers aren't those of the whole molecule. Whether a search finds such a form is partly chance, and can make similar precursors' binding differ by over 2 eV. The precursor's carbon has no sink in the model's main runs, so any that stays shuts the face, and limits the growth by assumption. A lack of deposition by the precursor alone, or a window's upper end, is therefore no sign that it's stable. In the other limit, if its carbon can also become graphite with no barrier, which may be too easy, the precursor alone first goes on depositing at 375 °C in rev-vdW-DF2. Only bare C atoms and chains become graphite, so any other fragments can jam the face, and delay that by over 100 K. Each functional takes free Co(iPr-amd)2 at its own lowest spin, with 1 unpaired electron in rev-vdW-DF2, but 3 in r²SCAN+rVV10 and 3 in RPBE. On the face they all began from rev-vdW-DF2's spin, so one that favours another may bind it too weakly, by up to several tenths of an eV. Near or below the simulated amounts of C*, DFT's layers rebuild the face or react, so their saturation is unsure, and a real face may go on reacting."}, {"member": "Co(tmeda)Cl2", "note": "No temperature can be given in rev-vdW-DF2, r²SCAN+rVV10, optB88-vdW and RPBE. The precursor's carbon has no sink in the model's main runs, so any that stays shuts the face, and limits the growth by assumption. A lack of deposition by the precursor alone, or a window's upper end, is therefore no sign that it's stable. In the other limit, if its carbon can also become graphite with no barrier, which may be too easy, the precursor alone still stops up to 650 °C in rev-vdW-DF2. Other residues, or fragments that don't reach bare C, can still shut the face, so that is no sign of stability either."}, {"member": "Co2(CO)8", "note": "Perhaps lower in rev-vdW-DF2, r²SCAN+rVV10, optB88-vdW and RPBE. With no Hubbard U, rev-vdW-DF2 forms CoO from its elements with a static energy of -1.58 eV, 32% less in size than r²SCAN+rVV10's -2.33, so it may miss an oxide. The precursor's carbon has no sink in the model's main runs, so any that stays shuts the face, and limits the growth by assumption. A lack of deposition by the precursor alone, or a window's upper end, is therefore no sign that it's stable. In the other limit, if its carbon can also become graphite with no barrier, which may be too easy, the precursor alone first goes on depositing at 50 °C in rev-vdW-DF2. Only bare C atoms and chains become graphite, so any other fragments can jam the face, and delay that by over 100 K.", "rev-vdW-DF2": 323.0, "r²SCAN+rVV10": 323.0, "optB88-vdW": 323.0, "RPBE": 323.0}, {"member": "CoCl2", "note": "None up to 923 K in r²SCAN+rVV10 and RPBE. For this halide the functionals may err downhill. rev-vdW-DF2's enthalpy of 1/2 [CoCl2]2(g) → Co(s) + Cl2(g) at 25 °C is 0.99 eV, 40% under ωB97M-V's 1.66 (which uses the metal's measured sublimation), and optB88-vdW's is near it. So their growth, above all by the precursor alone, may be false or begin too cold. In rev-vdW-DF2 CoCl2's dose is over 10,000 times its vapour pressure at 50 to 225 °C, so it would probably just condense there. The model doesn't let it, so any growth there may be false.", "rev-vdW-DF2": 573.0, "optB88-vdW": 623.0}, {"member": "CoCp(CO)2", "note": "No temperature can be given in rev-vdW-DF2, r²SCAN+rVV10, optB88-vdW and RPBE. With no Hubbard U, rev-vdW-DF2 forms CoO from its elements with a static energy of -1.58 eV, 32% less in size than r²SCAN+rVV10's -2.33, so it may miss an oxide. The precursor's carbon has no sink in the model's main runs, so any that stays shuts the face, and limits the growth by assumption. A lack of deposition by the precursor alone, or a window's upper end, is therefore no sign that it's stable. In the other limit, if its carbon can also become graphite with no barrier, which may be too easy, the precursor alone first goes on depositing at 225 °C in rev-vdW-DF2. Only bare C atoms and chains become graphite, so any other fragments can jam the face, and delay that by over 100 K. Near or below the simulated amounts of C*, DFT's layers rebuild the face or react, so their saturation is unsure, and a real face may go on reacting."}, {"member": "CoCp2", "note": "No temperature can be given in rev-vdW-DF2, r²SCAN+rVV10, optB88-vdW and RPBE. The precursor's carbon has no sink in the model's main runs, so any that stays shuts the face, and limits the growth by assumption. A lack of deposition by the precursor alone, or a window's upper end, is therefore no sign that it's stable. Only bare C atoms and chains become graphite, so any other fragments can jam the face, and delay that by over 100 K. Near or below the simulated amounts of C*, DFT's layers rebuild the face or react, so their saturation is unsure, and a real face may go on reacting."}, {"member": "CoH(PF3)4", "note": "None up to 923 K in RPBE. Perhaps lower in optB88-vdW.", "rev-vdW-DF2": 348.0, "r²SCAN+rVV10": 573.0, "optB88-vdW": 323.0}]}, {"quantity": "the lowest temperature at which one dose of the precursor by itself leaves a C atom a nm² in broken ligands, in K", "methods_and_checks": ["Our own mean-field simulations of thermal ALD on one face of the film, every 25 °C from 50 to 650 °C, with rate constants from plane-wave DFT: rev-vdW-DF2's structures and vibrations, and each functional's single points. Doses are 10 Pa of the precursor for 2 s and 100 Pa of each co-reactant for 10 s. optB88-vdW is close kin to rev-vdW-DF2, and RPBE has no dispersion, which can give a molecule a false barrier to landing. The model has only the film's own surface and buries free carbon only where a quantity says so, so it can miss the decomposition that ends a real window. It assumes that by-products never return, so that an uphill cycle can run, that a dose of Si or B limits itself, and that just one layer of a compound film can react in a cycle, and mixes freely. It also assumes that H and a co-reactant's own species don't crowd the precursor's, though in DFT's layers they do. Many windows rest on that, so a note gives rev-vdW-DF2's value with shared crowding where it differs. Each cycle has its own list of steps, whose choice can change a carbon-bearing precursor's growth hundreds of times, and decide whether there is any. A full layer can jam, since a step's products need their whole size in it, which can give a false lack of growth. Growth counts as the film's where it's near its composition, the precursor doesn't go on depositing with its residues, and no one foreign solid stays favoured, with over one atom a nm² of its foreign elements on the face, through all the doses (in unlimited growth, the precursor's) of the last cycle, or of most of the last ones where they swing. One usually is after some dose, so a real film may be impure. Growth doesn't count as self-limited where a longer dose of the precursor, or of a co-reactant with Al or Zn, was found to raise the deposit steeply, to several layers. All four functionals put every checked deposition from a halide, a carbonyl or RuO4 too far uphill, by about half of its enthalpy's mean size, so a lack of growth, or etching, may be false even where they agree. This model missed our pass mark against published processes (70% of each outcome right, and temperatures within 50 K, better than guessing their median and 75% in order). So did an earlier version, whose cases guided its changes. It ran at its own doses, on flat faces, and is fitted to no case, but wasn't built blind to any. Growth counted, self-limited or not, at any temperature that the paper tried, unless one foreign solid stayed favoured. The figures are rev-vdW-DF2's. Its new cases are too few for a pass. Of 6 processes that grew the metal, it grew it in 3, but all of those are just old cases with one more dose. In 6 that grew an oxide or a nitride, it grew no metal, but nothing else either. For 7 precursors, its temperatures of decomposition were a mean 219 K from the published ones (42% of the absolute temperature; +162 K with its sign), or 120 K (23%; +40 K) if their carbon can become graphite, against 85 K for guessing their median. Many of the published ones are only upper bounds, and one is disputed. On the old cases, which are no test of the changes, it grew the metal in 19 of the 24 that did (RPBE in 4, and rev-vdW-DF2 in 2 if every adsorbate crowds every other), and wrongly in 3 of the 11 that didn't. It was off by 78 K (16%; +58 K) in 18 lowest reported temperatures of growth, against 47 K for guessing, and by 267 K (50%; +255 K) in 8 of decomposition, or 126 K (24%; +37 K) with graphite, against 86 K. Temperatures outside 50 to 650 °C count as those ends, and without graphite 9 of the 15 precursors didn't decompose below 650 °C. Most of the processes that grew the metal burn the ligands of Ru, Rh or Ir, and none confirms the model's growth from a chloride, or of a silicide or an aluminide. The model also missed our pass mark on published processes for Co, Cu, Ni, Pt, W and four nitrides, with no silicide or aluminide among them. They were listed beforehand, but the model was then changed after runs on closely related cycles, and a few weren't calculated. In rev-vdW-DF2 it grew the metal in 13 of 15 that did (7 if every adsorbate crowds every other, and 4 in RPBE), though two of those were only a Cu precursor's own decomposition. The count stayed at 13 until more of nitrogen's steps were added, which made it 14, but that came after these results had been seen, so the gain is no test. It grew the metal in just 2 of 12 more that had been set aside as poorer tests. It grew a conducting nitride in 2 of 10 that did, and only from 450 °C. Of 28 that gave an oxide, another nitride or nothing, it wrongly grew the conductor in 11 (4 with that crowding), and nothing in 14. With O₂ or O₃ as the only co-reactant, all 12 processes of Co, Cu, Ni and W really gave oxides, but it gave the metal in 7. It was off by a mean 122 K (23% of the absolute temperature; +89 K with its sign) in 11 lowest reported temperatures of growth, most of all on the nitrides, against 79 K for guessing their median. In 11 temperatures of decomposition, many only bounds and none on Cu or Ni, it was off by 264 K (51%; +264 K), or 135 K (26%; +84 K) with graphite, against 66 K. Those figures count as 650 °C the 2 that didn't grow below that, and the 7 that didn't decompose (1 with graphite)."], "members": [{"member": "Co(CH2CHCH2)(CO)3", "note": "Perhaps lower in rev-vdW-DF2, r²SCAN+rVV10, optB88-vdW and RPBE. With no Hubbard U, rev-vdW-DF2 forms CoO from its elements with a static energy of -1.58 eV, 32% less in size than r²SCAN+rVV10's -2.33, so it may miss an oxide. The precursor's carbon has no sink in the model's main runs, so any that stays shuts the face, and limits the growth by assumption. A lack of deposition by the precursor alone, or a window's upper end, is therefore no sign that it's stable. In the other limit, if its carbon can also become graphite with no barrier, which may be too easy, the precursor alone first goes on depositing at 100 °C in rev-vdW-DF2. Only bare C atoms and chains become graphite, so any other fragments can jam the face, and delay that by over 100 K. Near or below the simulated amounts of C*, DFT's layers rebuild the face or react, so their saturation is unsure, and a real face may go on reacting.", "rev-vdW-DF2": 323.0, "r²SCAN+rVV10": 323.0, "optB88-vdW": 323.0, "RPBE": 323.0}, {"member": "Co(CO)3(NO)", "note": "None up to 923 K in rev-vdW-DF2, r²SCAN+rVV10, optB88-vdW and RPBE. In optB88-vdW it may lie at a temperature above 673 K whose equations couldn't be integrated. With no Hubbard U, rev-vdW-DF2 forms CoO from its elements with a static energy of -1.58 eV, 32% less in size than r²SCAN+rVV10's -2.33, so it may miss an oxide. The precursor's carbon has no sink in the model's main runs, so any that stays shuts the face, and limits the growth by assumption. A lack of deposition by the precursor alone, or a window's upper end, is therefore no sign that it's stable. In the other limit, if its carbon can also become graphite with no barrier, which may be too easy, the precursor alone first goes on depositing at 225 °C in rev-vdW-DF2. Only bare C atoms and chains become graphite, so any other fragments can jam the face, and delay that by over 100 K."}, {"member": "Co(EtCp)2", "note": "None up to 923 K in RPBE. Perhaps lower in rev-vdW-DF2, r²SCAN+rVV10 and optB88-vdW. The precursor's carbon has no sink in the model's main runs, so any that stays shuts the face, and limits the growth by assumption. A lack of deposition by the precursor alone, or a window's upper end, is therefore no sign that it's stable. Only bare C atoms and chains become graphite, so any other fragments can jam the face, and delay that by over 100 K. Near or below the simulated amounts of C*, DFT's layers rebuild the face or react, so their saturation is unsure, and a real face may go on reacting.", "rev-vdW-DF2": 323.0, "r²SCAN+rVV10": 323.0, "optB88-vdW": 323.0}, {"member": "Co(Me-amd)2", "note": "None up to 923 K in RPBE. Perhaps lower in rev-vdW-DF2, r²SCAN+rVV10 and optB88-vdW. The precursor's carbon has no sink in the model's main runs, so any that stays shuts the face, and limits the growth by assumption. A lack of deposition by the precursor alone, or a window's upper end, is therefore no sign that it's stable. In the other limit, if its carbon can also become graphite with no barrier, which may be too easy, the precursor alone first goes on depositing at 250 °C in rev-vdW-DF2. Only bare C atoms and chains become graphite, so any other fragments can jam the face, and delay that by over 100 K. Each functional takes free Co(Me-amd)2 at its own lowest spin, with 1 unpaired electron in rev-vdW-DF2, but 3 in r²SCAN+rVV10. On the face they all began from rev-vdW-DF2's spin, so one that favours another may bind it too weakly, by up to several tenths of an eV. Near or below the simulated amounts of C*, DFT's layers rebuild the face or react, so their saturation is unsure, and a real face may go on reacting.", "rev-vdW-DF2": 323.0, "r²SCAN+rVV10": 323.0, "optB88-vdW": 323.0}, {"member": "Co(acac)2", "note": "None up to 923 K in RPBE. Perhaps lower in rev-vdW-DF2, r²SCAN+rVV10 and optB88-vdW. With no Hubbard U, rev-vdW-DF2 forms CoO from its elements with a static energy of -1.58 eV, 32% less in size than r²SCAN+rVV10's -2.33, so it may miss an oxide. The precursor's carbon has no sink in the model's main runs, so any that stays shuts the face, and limits the growth by assumption. A lack of deposition by the precursor alone, or a window's upper end, is therefore no sign that it's stable. Only bare C atoms and chains become graphite, so any other fragments can jam the face, and delay that by over 100 K. Each functional takes free Co(acac)2 at its own lowest spin, with 1 unpaired electron in rev-vdW-DF2, but 3 in r²SCAN+rVV10. On the face they all began from rev-vdW-DF2's spin, so one that favours another may bind it too weakly, by up to several tenths of an eV. Near or below the simulated amounts of C*, DFT's layers rebuild the face or react, so their saturation is unsure, and a real face may go on reacting.", "rev-vdW-DF2": 323.0, "r²SCAN+rVV10": 323.0, "optB88-vdW": 323.0}, {"member": "Co(acac)3", "note": "None up to 923 K in RPBE. Perhaps lower in rev-vdW-DF2, r²SCAN+rVV10 and optB88-vdW. With no Hubbard U, rev-vdW-DF2 forms CoO from its elements with a static energy of -1.58 eV, 32% less in size than r²SCAN+rVV10's -2.33, so it may miss an oxide. As the precursor lands, a ligand already lets go of much of its hold on the metal, so its binding includes that, and its first barriers aren't those of the whole molecule. Whether a search finds such a form is partly chance, and can make similar precursors' binding differ by over 2 eV. The precursor's carbon has no sink in the model's main runs, so any that stays shuts the face, and limits the growth by assumption. A lack of deposition by the precursor alone, or a window's upper end, is therefore no sign that it's stable. Only bare C atoms and chains become graphite, so any other fragments can jam the face, and delay that by over 100 K. Near or below the simulated amounts of C*, DFT's layers rebuild the face or react, so their saturation is unsure, and a real face may go on reacting.", "rev-vdW-DF2": 323.0, "r²SCAN+rVV10": 323.0, "optB88-vdW": 323.0}, {"member": "Co(iPr-amd)2", "note": "None up to 923 K in RPBE. Perhaps lower in rev-vdW-DF2, r²SCAN+rVV10 and optB88-vdW. As the precursor lands, a ligand already lets go of much of its hold on the metal, so its binding includes that, and its first barriers aren't those of the whole molecule. Whether a search finds such a form is partly chance, and can make similar precursors' binding differ by over 2 eV. The precursor's carbon has no sink in the model's main runs, so any that stays shuts the face, and limits the growth by assumption. A lack of deposition by the precursor alone, or a window's upper end, is therefore no sign that it's stable. In the other limit, if its carbon can also become graphite with no barrier, which may be too easy, the precursor alone first goes on depositing at 375 °C in rev-vdW-DF2. Only bare C atoms and chains become graphite, so any other fragments can jam the face, and delay that by over 100 K. Each functional takes free Co(iPr-amd)2 at its own lowest spin, with 1 unpaired electron in rev-vdW-DF2, but 3 in r²SCAN+rVV10 and 3 in RPBE. On the face they all began from rev-vdW-DF2's spin, so one that favours another may bind it too weakly, by up to several tenths of an eV. Near or below the simulated amounts of C*, DFT's layers rebuild the face or react, so their saturation is unsure, and a real face may go on reacting.", "rev-vdW-DF2": 323.0, "r²SCAN+rVV10": 323.0, "optB88-vdW": 323.0}, {"member": "Co(tmeda)Cl2", "note": "None up to 923 K in RPBE. The precursor's carbon has no sink in the model's main runs, so any that stays shuts the face, and limits the growth by assumption. A lack of deposition by the precursor alone, or a window's upper end, is therefore no sign that it's stable. In the other limit, if its carbon can also become graphite with no barrier, which may be too easy, the precursor alone still stops up to 650 °C in rev-vdW-DF2. Other residues, or fragments that don't reach bare C, can still shut the face, so that is no sign of stability either.", "r²SCAN+rVV10": 498.0}, {"member": "Co2(CO)8", "note": "None up to 923 K in rev-vdW-DF2, r²SCAN+rVV10, optB88-vdW and RPBE. With no Hubbard U, rev-vdW-DF2 forms CoO from its elements with a static energy of -1.58 eV, 32% less in size than r²SCAN+rVV10's -2.33, so it may miss an oxide. The precursor's carbon has no sink in the model's main runs, so any that stays shuts the face, and limits the growth by assumption. A lack of deposition by the precursor alone, or a window's upper end, is therefore no sign that it's stable. In the other limit, if its carbon can also become graphite with no barrier, which may be too easy, the precursor alone first goes on depositing at 50 °C in rev-vdW-DF2. Only bare C atoms and chains become graphite, so any other fragments can jam the face, and delay that by over 100 K."}, {"member": "CoCp(CO)2", "note": "Perhaps lower in rev-vdW-DF2, r²SCAN+rVV10 and optB88-vdW. With no Hubbard U, rev-vdW-DF2 forms CoO from its elements with a static energy of -1.58 eV, 32% less in size than r²SCAN+rVV10's -2.33, so it may miss an oxide. The precursor's carbon has no sink in the model's main runs, so any that stays shuts the face, and limits the growth by assumption. A lack of deposition by the precursor alone, or a window's upper end, is therefore no sign that it's stable. In the other limit, if its carbon can also become graphite with no barrier, which may be too easy, the precursor alone first goes on depositing at 225 °C in rev-vdW-DF2. Only bare C atoms and chains become graphite, so any other fragments can jam the face, and delay that by over 100 K. Near or below the simulated amounts of C*, DFT's layers rebuild the face or react, so their saturation is unsure, and a real face may go on reacting.", "rev-vdW-DF2": 323.0, "r²SCAN+rVV10": 323.0, "optB88-vdW": 323.0, "RPBE": 423.0}, {"member": "CoCp2", "note": "None up to 923 K in RPBE. Perhaps lower in rev-vdW-DF2, r²SCAN+rVV10 and optB88-vdW. The precursor's carbon has no sink in the model's main runs, so any that stays shuts the face, and limits the growth by assumption. A lack of deposition by the precursor alone, or a window's upper end, is therefore no sign that it's stable. Only bare C atoms and chains become graphite, so any other fragments can jam the face, and delay that by over 100 K. Near or below the simulated amounts of C*, DFT's layers rebuild the face or react, so their saturation is unsure, and a real face may go on reacting.", "rev-vdW-DF2": 323.0, "r²SCAN+rVV10": 323.0, "optB88-vdW": 323.0}]}, {"quantity": "the lowest temperature at which the precursor by itself goes on depositing if its carbon can also become graphite with no barrier, in K", "methods_and_checks": ["Our own mean-field simulations of thermal ALD on one face of the film, every 25 °C from 50 to 650 °C, with rate constants from plane-wave DFT: rev-vdW-DF2's structures and vibrations, and each functional's single points. Doses are 10 Pa of the precursor for 2 s and 100 Pa of each co-reactant for 10 s. optB88-vdW is close kin to rev-vdW-DF2, and RPBE has no dispersion, which can give a molecule a false barrier to landing. The model has only the film's own surface and buries free carbon only where a quantity says so, so it can miss the decomposition that ends a real window. It assumes that by-products never return, so that an uphill cycle can run, that a dose of Si or B limits itself, and that just one layer of a compound film can react in a cycle, and mixes freely. It also assumes that H and a co-reactant's own species don't crowd the precursor's, though in DFT's layers they do. Many windows rest on that, so a note gives rev-vdW-DF2's value with shared crowding where it differs. Each cycle has its own list of steps, whose choice can change a carbon-bearing precursor's growth hundreds of times, and decide whether there is any. A full layer can jam, since a step's products need their whole size in it, which can give a false lack of growth. Growth counts as the film's where it's near its composition, the precursor doesn't go on depositing with its residues, and no one foreign solid stays favoured, with over one atom a nm² of its foreign elements on the face, through all the doses (in unlimited growth, the precursor's) of the last cycle, or of most of the last ones where they swing. One usually is after some dose, so a real film may be impure. Growth doesn't count as self-limited where a longer dose of the precursor, or of a co-reactant with Al or Zn, was found to raise the deposit steeply, to several layers. All four functionals put every checked deposition from a halide, a carbonyl or RuO4 too far uphill, by about half of its enthalpy's mean size, so a lack of growth, or etching, may be false even where they agree. This model missed our pass mark against published processes (70% of each outcome right, and temperatures within 50 K, better than guessing their median and 75% in order). So did an earlier version, whose cases guided its changes. It ran at its own doses, on flat faces, and is fitted to no case, but wasn't built blind to any. Growth counted, self-limited or not, at any temperature that the paper tried, unless one foreign solid stayed favoured. The figures are rev-vdW-DF2's. Its new cases are too few for a pass. Of 6 processes that grew the metal, it grew it in 3, but all of those are just old cases with one more dose. In 6 that grew an oxide or a nitride, it grew no metal, but nothing else either. For 7 precursors, its temperatures of decomposition were a mean 219 K from the published ones (42% of the absolute temperature; +162 K with its sign), or 120 K (23%; +40 K) if their carbon can become graphite, against 85 K for guessing their median. Many of the published ones are only upper bounds, and one is disputed. On the old cases, which are no test of the changes, it grew the metal in 19 of the 24 that did (RPBE in 4, and rev-vdW-DF2 in 2 if every adsorbate crowds every other), and wrongly in 3 of the 11 that didn't. It was off by 78 K (16%; +58 K) in 18 lowest reported temperatures of growth, against 47 K for guessing, and by 267 K (50%; +255 K) in 8 of decomposition, or 126 K (24%; +37 K) with graphite, against 86 K. Temperatures outside 50 to 650 °C count as those ends, and without graphite 9 of the 15 precursors didn't decompose below 650 °C. Most of the processes that grew the metal burn the ligands of Ru, Rh or Ir, and none confirms the model's growth from a chloride, or of a silicide or an aluminide. The model also missed our pass mark on published processes for Co, Cu, Ni, Pt, W and four nitrides, with no silicide or aluminide among them. They were listed beforehand, but the model was then changed after runs on closely related cycles, and a few weren't calculated. In rev-vdW-DF2 it grew the metal in 13 of 15 that did (7 if every adsorbate crowds every other, and 4 in RPBE), though two of those were only a Cu precursor's own decomposition. The count stayed at 13 until more of nitrogen's steps were added, which made it 14, but that came after these results had been seen, so the gain is no test. It grew the metal in just 2 of 12 more that had been set aside as poorer tests. It grew a conducting nitride in 2 of 10 that did, and only from 450 °C. Of 28 that gave an oxide, another nitride or nothing, it wrongly grew the conductor in 11 (4 with that crowding), and nothing in 14. With O₂ or O₃ as the only co-reactant, all 12 processes of Co, Cu, Ni and W really gave oxides, but it gave the metal in 7. It was off by a mean 122 K (23% of the absolute temperature; +89 K with its sign) in 11 lowest reported temperatures of growth, most of all on the nitrides, against 79 K for guessing their median. In 11 temperatures of decomposition, many only bounds and none on Cu or Ni, it was off by 264 K (51%; +264 K), or 135 K (26%; +84 K) with graphite, against 66 K. Those figures count as 650 °C the 2 that didn't grow below that, and the 7 that didn't decompose (1 with graphite)."], "members": [{"member": "Co(CH2CHCH2)(CO)3", "note": "With shared crowding, 423 K. With no Hubbard U, rev-vdW-DF2 forms CoO from its elements with a static energy of -1.58 eV, 32% less in size than r²SCAN+rVV10's -2.33, so it may miss an oxide. The precursor's carbon has no sink in the model's main runs, so any that stays shuts the face, and limits the growth by assumption. A lack of deposition by the precursor alone, or a window's upper end, is therefore no sign that it's stable. In the other limit, if its carbon can also become graphite with no barrier, which may be too easy, the precursor alone first goes on depositing at 100 °C in rev-vdW-DF2. Only bare C atoms and chains become graphite, so any other fragments can jam the face, and delay that by over 100 K. Near or below the simulated amounts of C*, DFT's layers rebuild the face or react, so their saturation is unsure, and a real face may go on reacting.", "rev-vdW-DF2": 373.0, "r²SCAN+rVV10": 423.0, "optB88-vdW": 398.0, "RPBE": 423.0}, {"member": "Co(CO)3(NO)", "note": "No temperature can be given in RPBE. With no Hubbard U, rev-vdW-DF2 forms CoO from its elements with a static energy of -1.58 eV, 32% less in size than r²SCAN+rVV10's -2.33, so it may miss an oxide. The precursor's carbon has no sink in the model's main runs, so any that stays shuts the face, and limits the growth by assumption. A lack of deposition by the precursor alone, or a window's upper end, is therefore no sign that it's stable. In the other limit, if its carbon can also become graphite with no barrier, which may be too easy, the precursor alone first goes on depositing at 225 °C in rev-vdW-DF2. Only bare C atoms and chains become graphite, so any other fragments can jam the face, and delay that by over 100 K.", "rev-vdW-DF2": 498.0, "r²SCAN+rVV10": 448.0, "optB88-vdW": 498.0}, {"member": "Co(EtCp)2", "note": "No temperature can be given in RPBE. With shared crowding, 498 K. The precursor's carbon has no sink in the model's main runs, so any that stays shuts the face, and limits the growth by assumption. A lack of deposition by the precursor alone, or a window's upper end, is therefore no sign that it's stable. Only bare C atoms and chains become graphite, so any other fragments can jam the face, and delay that by over 100 K. Near or below the simulated amounts of C*, DFT's layers rebuild the face or react, so their saturation is unsure, and a real face may go on reacting."}, {"member": "Co(Me-amd)2", "note": "No temperature can be given in RPBE. The precursor's carbon has no sink in the model's main runs, so any that stays shuts the face, and limits the growth by assumption. A lack of deposition by the precursor alone, or a window's upper end, is therefore no sign that it's stable. In the other limit, if its carbon can also become graphite with no barrier, which may be too easy, the precursor alone first goes on depositing at 250 °C in rev-vdW-DF2. Only bare C atoms and chains become graphite, so any other fragments can jam the face, and delay that by over 100 K. Each functional takes free Co(Me-amd)2 at its own lowest spin, with 1 unpaired electron in rev-vdW-DF2, but 3 in r²SCAN+rVV10. On the face they all began from rev-vdW-DF2's spin, so one that favours another may bind it too weakly, by up to several tenths of an eV. Near or below the simulated amounts of C*, DFT's layers rebuild the face or react, so their saturation is unsure, and a real face may go on reacting.", "rev-vdW-DF2": 523.0, "r²SCAN+rVV10": 573.0, "optB88-vdW": 548.0}, {"member": "Co(acac)2", "note": "No temperature can be given in RPBE. With no Hubbard U, rev-vdW-DF2 forms CoO from its elements with a static energy of -1.58 eV, 32% less in size than r²SCAN+rVV10's -2.33, so it may miss an oxide. The precursor's carbon has no sink in the model's main runs, so any that stays shuts the face, and limits the growth by assumption. A lack of deposition by the precursor alone, or a window's upper end, is therefore no sign that it's stable. Only bare C atoms and chains become graphite, so any other fragments can jam the face, and delay that by over 100 K. Each functional takes free Co(acac)2 at its own lowest spin, with 1 unpaired electron in rev-vdW-DF2, but 3 in r²SCAN+rVV10. On the face they all began from rev-vdW-DF2's spin, so one that favours another may bind it too weakly, by up to several tenths of an eV. Near or below the simulated amounts of C*, DFT's layers rebuild the face or react, so their saturation is unsure, and a real face may go on reacting.", "rev-vdW-DF2": 423.0, "optB88-vdW": 423.0}, {"member": "Co(acac)3", "note": "No temperature can be given in RPBE. With no Hubbard U, rev-vdW-DF2 forms CoO from its elements with a static energy of -1.58 eV, 32% less in size than r²SCAN+rVV10's -2.33, so it may miss an oxide. As the precursor lands, a ligand already lets go of much of its hold on the metal, so its binding includes that, and its first barriers aren't those of the whole molecule. Whether a search finds such a form is partly chance, and can make similar precursors' binding differ by over 2 eV. The precursor's carbon has no sink in the model's main runs, so any that stays shuts the face, and limits the growth by assumption. A lack of deposition by the precursor alone, or a window's upper end, is therefore no sign that it's stable. Only bare C atoms and chains become graphite, so any other fragments can jam the face, and delay that by over 100 K. Near or below the simulated amounts of C*, DFT's layers rebuild the face or react, so their saturation is unsure, and a real face may go on reacting.", "rev-vdW-DF2": 448.0, "optB88-vdW": 423.0}, {"member": "Co(iPr-amd)2", "note": "No temperature can be given in RPBE. As the precursor lands, a ligand already lets go of much of its hold on the metal, so its binding includes that, and its first barriers aren't those of the whole molecule. Whether a search finds such a form is partly chance, and can make similar precursors' binding differ by over 2 eV. The precursor's carbon has no sink in the model's main runs, so any that stays shuts the face, and limits the growth by assumption. A lack of deposition by the precursor alone, or a window's upper end, is therefore no sign that it's stable. In the other limit, if its carbon can also become graphite with no barrier, which may be too easy, the precursor alone first goes on depositing at 375 °C in rev-vdW-DF2. Only bare C atoms and chains become graphite, so any other fragments can jam the face, and delay that by over 100 K. Each functional takes free Co(iPr-amd)2 at its own lowest spin, with 1 unpaired electron in rev-vdW-DF2, but 3 in r²SCAN+rVV10 and 3 in RPBE. On the face they all began from rev-vdW-DF2's spin, so one that favours another may bind it too weakly, by up to several tenths of an eV. Near or below the simulated amounts of C*, DFT's layers rebuild the face or react, so their saturation is unsure, and a real face may go on reacting.", "rev-vdW-DF2": 648.0, "optB88-vdW": 648.0}, {"member": "Co(tmeda)Cl2", "note": "No temperature can be given in rev-vdW-DF2, r²SCAN+rVV10, optB88-vdW and RPBE. The precursor's carbon has no sink in the model's main runs, so any that stays shuts the face, and limits the growth by assumption. A lack of deposition by the precursor alone, or a window's upper end, is therefore no sign that it's stable. In the other limit, if its carbon can also become graphite with no barrier, which may be too easy, the precursor alone still stops up to 650 °C in rev-vdW-DF2. Other residues, or fragments that don't reach bare C, can still shut the face, so that is no sign of stability either."}, {"member": "Co2(CO)8", "note": "Perhaps lower in rev-vdW-DF2, r²SCAN+rVV10, optB88-vdW and RPBE. With no Hubbard U, rev-vdW-DF2 forms CoO from its elements with a static energy of -1.58 eV, 32% less in size than r²SCAN+rVV10's -2.33, so it may miss an oxide. The precursor's carbon has no sink in the model's main runs, so any that stays shuts the face, and limits the growth by assumption. A lack of deposition by the precursor alone, or a window's upper end, is therefore no sign that it's stable. In the other limit, if its carbon can also become graphite with no barrier, which may be too easy, the precursor alone first goes on depositing at 50 °C in rev-vdW-DF2. Only bare C atoms and chains become graphite, so any other fragments can jam the face, and delay that by over 100 K.", "rev-vdW-DF2": 323.0, "r²SCAN+rVV10": 323.0, "optB88-vdW": 323.0, "RPBE": 323.0}, {"member": "CoCp(CO)2", "note": "With shared crowding, 523 K. With no Hubbard U, rev-vdW-DF2 forms CoO from its elements with a static energy of -1.58 eV, 32% less in size than r²SCAN+rVV10's -2.33, so it may miss an oxide. The precursor's carbon has no sink in the model's main runs, so any that stays shuts the face, and limits the growth by assumption. A lack of deposition by the precursor alone, or a window's upper end, is therefore no sign that it's stable. In the other limit, if its carbon can also become graphite with no barrier, which may be too easy, the precursor alone first goes on depositing at 225 °C in rev-vdW-DF2. Only bare C atoms and chains become graphite, so any other fragments can jam the face, and delay that by over 100 K. Near or below the simulated amounts of C*, DFT's layers rebuild the face or react, so their saturation is unsure, and a real face may go on reacting.", "rev-vdW-DF2": 498.0, "r²SCAN+rVV10": 548.0, "optB88-vdW": 548.0, "RPBE": 548.0}, {"member": "CoCp2", "note": "No temperature can be given in RPBE. With shared crowding, 498 K. The precursor's carbon has no sink in the model's main runs, so any that stays shuts the face, and limits the growth by assumption. A lack of deposition by the precursor alone, or a window's upper end, is therefore no sign that it's stable. Only bare C atoms and chains become graphite, so any other fragments can jam the face, and delay that by over 100 K. Near or below the simulated amounts of C*, DFT's layers rebuild the face or react, so their saturation is unsure, and a real face may go on reacting.", "r²SCAN+rVV10": 523.0, "optB88-vdW": 523.0}]}, {"quantity": "the width of the film's window of self-limited growth up to 400 °C, in K (25 for each temperature in it)", "methods_and_checks": ["Our own mean-field simulations of thermal ALD on one face of the film, every 25 °C from 50 to 650 °C, with rate constants from plane-wave DFT: rev-vdW-DF2's structures and vibrations, and each functional's single points. Doses are 10 Pa of the precursor for 2 s and 100 Pa of each co-reactant for 10 s. optB88-vdW is close kin to rev-vdW-DF2, and RPBE has no dispersion, which can give a molecule a false barrier to landing. The model has only the film's own surface and buries free carbon only where a quantity says so, so it can miss the decomposition that ends a real window. It assumes that by-products never return, so that an uphill cycle can run, that a dose of Si or B limits itself, and that just one layer of a compound film can react in a cycle, and mixes freely. It also assumes that H and a co-reactant's own species don't crowd the precursor's, though in DFT's layers they do. Many windows rest on that, so a note gives rev-vdW-DF2's value with shared crowding where it differs. Each cycle has its own list of steps, whose choice can change a carbon-bearing precursor's growth hundreds of times, and decide whether there is any. A full layer can jam, since a step's products need their whole size in it, which can give a false lack of growth. Growth counts as the film's where it's near its composition, the precursor doesn't go on depositing with its residues, and no one foreign solid stays favoured, with over one atom a nm² of its foreign elements on the face, through all the doses (in unlimited growth, the precursor's) of the last cycle, or of most of the last ones where they swing. One usually is after some dose, so a real film may be impure. Growth doesn't count as self-limited where a longer dose of the precursor, or of a co-reactant with Al or Zn, was found to raise the deposit steeply, to several layers. All four functionals put every checked deposition from a halide, a carbonyl or RuO4 too far uphill, by about half of its enthalpy's mean size, so a lack of growth, or etching, may be false even where they agree. This model missed our pass mark against published processes (70% of each outcome right, and temperatures within 50 K, better than guessing their median and 75% in order). So did an earlier version, whose cases guided its changes. It ran at its own doses, on flat faces, and is fitted to no case, but wasn't built blind to any. Growth counted, self-limited or not, at any temperature that the paper tried, unless one foreign solid stayed favoured. The figures are rev-vdW-DF2's. Its new cases are too few for a pass. Of 6 processes that grew the metal, it grew it in 3, but all of those are just old cases with one more dose. In 6 that grew an oxide or a nitride, it grew no metal, but nothing else either. For 7 precursors, its temperatures of decomposition were a mean 219 K from the published ones (42% of the absolute temperature; +162 K with its sign), or 120 K (23%; +40 K) if their carbon can become graphite, against 85 K for guessing their median. Many of the published ones are only upper bounds, and one is disputed. On the old cases, which are no test of the changes, it grew the metal in 19 of the 24 that did (RPBE in 4, and rev-vdW-DF2 in 2 if every adsorbate crowds every other), and wrongly in 3 of the 11 that didn't. It was off by 78 K (16%; +58 K) in 18 lowest reported temperatures of growth, against 47 K for guessing, and by 267 K (50%; +255 K) in 8 of decomposition, or 126 K (24%; +37 K) with graphite, against 86 K. Temperatures outside 50 to 650 °C count as those ends, and without graphite 9 of the 15 precursors didn't decompose below 650 °C. Most of the processes that grew the metal burn the ligands of Ru, Rh or Ir, and none confirms the model's growth from a chloride, or of a silicide or an aluminide. The model also missed our pass mark on published processes for Co, Cu, Ni, Pt, W and four nitrides, with no silicide or aluminide among them. They were listed beforehand, but the model was then changed after runs on closely related cycles, and a few weren't calculated. In rev-vdW-DF2 it grew the metal in 13 of 15 that did (7 if every adsorbate crowds every other, and 4 in RPBE), though two of those were only a Cu precursor's own decomposition. The count stayed at 13 until more of nitrogen's steps were added, which made it 14, but that came after these results had been seen, so the gain is no test. It grew the metal in just 2 of 12 more that had been set aside as poorer tests. It grew a conducting nitride in 2 of 10 that did, and only from 450 °C. Of 28 that gave an oxide, another nitride or nothing, it wrongly grew the conductor in 11 (4 with that crowding), and nothing in 14. With O₂ or O₃ as the only co-reactant, all 12 processes of Co, Cu, Ni and W really gave oxides, but it gave the metal in 7. It was off by a mean 122 K (23% of the absolute temperature; +89 K with its sign) in 11 lowest reported temperatures of growth, most of all on the nitrides, against 79 K for guessing their median. In 11 temperatures of decomposition, many only bounds and none on Cu or Ni, it was off by 264 K (51%; +264 K), or 135 K (26%; +84 K) with graphite, against 66 K. Those figures count as 650 °C the 2 that didn't grow below that, and the 7 that didn't decompose (1 with graphite)."], "members": [{"member": "Co(CH2CHCH2)(CO)3", "note": "With shared crowding, 250 K. The precursor's own deposition leaves 0 K of rev-vdW-DF2's window if its carbon can also become graphite with no barrier. At 350 °C rev-vdW-DF2 favours solid C after Co(CH2CHCH2)(CO)3, by 1.08 eV an atom. The model keeps such atoms on top, for another dose to remove, so a real film may be less pure, or that solid. With no Hubbard U, rev-vdW-DF2 forms CoO from its elements with a static energy of -1.58 eV, 32% less in size than r²SCAN+rVV10's -2.33, so it may miss an oxide. The precursor's carbon has no sink in the model's main runs, so any that stays shuts the face, and limits the growth by assumption. A lack of deposition by the precursor alone, or a window's upper end, is therefore no sign that it's stable. In the other limit, if its carbon can also become graphite with no barrier, which may be too easy, the precursor alone first goes on depositing at 100 °C in rev-vdW-DF2. Only bare C atoms and chains become graphite, so any other fragments can jam the face, and delay that by over 100 K. Near or below the simulated amounts of C*, DFT's layers rebuild the face or react, so their saturation is unsure, and a real face may go on reacting.", "rev-vdW-DF2": 125.0, "r²SCAN+rVV10": 0.0}, {"member": "Co(CO)3(NO)", "note": "With no Hubbard U, rev-vdW-DF2 forms CoO from its elements with a static energy of -1.58 eV, 32% less in size than r²SCAN+rVV10's -2.33, so it may miss an oxide. The precursor's carbon has no sink in the model's main runs, so any that stays shuts the face, and limits the growth by assumption. A lack of deposition by the precursor alone, or a window's upper end, is therefore no sign that it's stable. In the other limit, if its carbon can also become graphite with no barrier, which may be too easy, the precursor alone first goes on depositing at 225 °C in rev-vdW-DF2. Only bare C atoms and chains become graphite, so any other fragments can jam the face, and delay that by over 100 K.", "rev-vdW-DF2": 0.0, "r²SCAN+rVV10": 0.0, "optB88-vdW": 0.0}, {"member": "Co(EtCp)2", "note": "The precursor's own deposition leaves 0 K of rev-vdW-DF2's window if its carbon can also become graphite with no barrier. At 350 °C rev-vdW-DF2 favours solid C after Co(EtCp)2, by 0.90 eV an atom. The model keeps such atoms on top, for another dose to remove, so a real film may be less pure, or that solid. The precursor's carbon has no sink in the model's main runs, so any that stays shuts the face, and limits the growth by assumption. A lack of deposition by the precursor alone, or a window's upper end, is therefore no sign that it's stable. Only bare C atoms and chains become graphite, so any other fragments can jam the face, and delay that by over 100 K. Near or below the simulated amounts of C*, DFT's layers rebuild the face or react, so their saturation is unsure, and a real face may go on reacting.", "rev-vdW-DF2": 125.0, "r²SCAN+rVV10": 50.0, "RPBE": 0.0}, {"member": "Co(Me-amd)2", "note": "The precursor's own deposition leaves 0 K of rev-vdW-DF2's window if its carbon can also become graphite with no barrier. At 350 °C rev-vdW-DF2 favours solid C after Co(Me-amd)2, by 0.81 eV an atom. The model keeps such atoms on top, for another dose to remove, so a real film may be less pure, or that solid. The precursor's carbon has no sink in the model's main runs, so any that stays shuts the face, and limits the growth by assumption. A lack of deposition by the precursor alone, or a window's upper end, is therefore no sign that it's stable. In the other limit, if its carbon can also become graphite with no barrier, which may be too easy, the precursor alone first goes on depositing at 250 °C in rev-vdW-DF2. Only bare C atoms and chains become graphite, so any other fragments can jam the face, and delay that by over 100 K. Each functional takes free Co(Me-amd)2 at its own lowest spin, with 1 unpaired electron in rev-vdW-DF2, but 3 in r²SCAN+rVV10. On the face they all began from rev-vdW-DF2's spin, so one that favours another may bind it too weakly, by up to several tenths of an eV. Near or below the simulated amounts of C*, DFT's layers rebuild the face or react, so their saturation is unsure, and a real face may go on reacting.", "rev-vdW-DF2": 125.0, "optB88-vdW": 100.0, "RPBE": 0.0}, {"member": "Co(acac)2", "note": "With shared crowding, 225 K. The precursor's own deposition leaves 0 K of rev-vdW-DF2's window if its carbon can also become graphite with no barrier. At 350 °C rev-vdW-DF2 favours solid C after Co(acac)2, by 0.82 eV an atom. The model keeps such atoms on top, for another dose to remove, so a real film may be less pure, or that solid. With no Hubbard U, rev-vdW-DF2 forms CoO from its elements with a static energy of -1.58 eV, 32% less in size than r²SCAN+rVV10's -2.33, so it may miss an oxide. The precursor's carbon has no sink in the model's main runs, so any that stays shuts the face, and limits the growth by assumption. A lack of deposition by the precursor alone, or a window's upper end, is therefore no sign that it's stable. Only bare C atoms and chains become graphite, so any other fragments can jam the face, and delay that by over 100 K. Each functional takes free Co(acac)2 at its own lowest spin, with 1 unpaired electron in rev-vdW-DF2, but 3 in r²SCAN+rVV10. On the face they all began from rev-vdW-DF2's spin, so one that favours another may bind it too weakly, by up to several tenths of an eV. Near or below the simulated amounts of C*, DFT's layers rebuild the face or react, so their saturation is unsure, and a real face may go on reacting.", "rev-vdW-DF2": 125.0, "r²SCAN+rVV10": 75.0, "RPBE": 0.0}, {"member": "Co(acac)3", "note": "The precursor's own deposition leaves 0 K of rev-vdW-DF2's window if its carbon can also become graphite with no barrier. At 350 °C rev-vdW-DF2 favours solid C after Co(acac)3, by 0.74 eV an atom. The model keeps such atoms on top, for another dose to remove, so a real film may be less pure, or that solid. With no Hubbard U, rev-vdW-DF2 forms CoO from its elements with a static energy of -1.58 eV, 32% less in size than r²SCAN+rVV10's -2.33, so it may miss an oxide. As the precursor lands, a ligand already lets go of much of its hold on the metal, so its binding includes that, and its first barriers aren't those of the whole molecule. Whether a search finds such a form is partly chance, and can make similar precursors' binding differ by over 2 eV. The precursor's carbon has no sink in the model's main runs, so any that stays shuts the face, and limits the growth by assumption. A lack of deposition by the precursor alone, or a window's upper end, is therefore no sign that it's stable. Only bare C atoms and chains become graphite, so any other fragments can jam the face, and delay that by over 100 K. At 250 °C in r²SCAN+rVV10 the cycles don't settle, but swing, and their mean is given. Such swings need the model's uniform layer, and may not be real. Near or below the simulated amounts of C*, DFT's layers rebuild the face or react, so their saturation is unsure, and a real face may go on reacting.", "rev-vdW-DF2": 125.0, "r²SCAN+rVV10": 100.0, "RPBE": 0.0}, {"member": "Co(iPr-amd)2", "note": "The precursor's own deposition leaves 75 K of rev-vdW-DF2's window if its carbon can also become graphite with no barrier. At 350 °C rev-vdW-DF2 favours solid C after Co(iPr-amd)2, by 0.70 eV an atom. The model keeps such atoms on top, for another dose to remove, so a real film may be less pure, or that solid. As the precursor lands, a ligand already lets go of much of its hold on the metal, so its binding includes that, and its first barriers aren't those of the whole molecule. Whether a search finds such a form is partly chance, and can make similar precursors' binding differ by over 2 eV. The precursor's carbon has no sink in the model's main runs, so any that stays shuts the face, and limits the growth by assumption. A lack of deposition by the precursor alone, or a window's upper end, is therefore no sign that it's stable. In the other limit, if its carbon can also become graphite with no barrier, which may be too easy, the precursor alone first goes on depositing at 375 °C in rev-vdW-DF2. Only bare C atoms and chains become graphite, so any other fragments can jam the face, and delay that by over 100 K. Each functional takes free Co(iPr-amd)2 at its own lowest spin, with 1 unpaired electron in rev-vdW-DF2, but 3 in r²SCAN+rVV10 and 3 in RPBE. On the face they all began from rev-vdW-DF2's spin, so one that favours another may bind it too weakly, by up to several tenths of an eV. Near or below the simulated amounts of C*, DFT's layers rebuild the face or react, so their saturation is unsure, and a real face may go on reacting.", "rev-vdW-DF2": 125.0, "r²SCAN+rVV10": 125.0, "RPBE": 0.0}, {"member": "Co(tmeda)Cl2", "note": "With shared crowding, 50 K. The precursor's carbon has no sink in the model's main runs, so any that stays shuts the face, and limits the growth by assumption. A lack of deposition by the precursor alone, or a window's upper end, is therefore no sign that it's stable. In the other limit, if its carbon can also become graphite with no barrier, which may be too easy, the precursor alone still stops up to 650 °C in rev-vdW-DF2. Other residues, or fragments that don't reach bare C, can still shut the face, so that is no sign of stability either.", "rev-vdW-DF2": 100.0, "r²SCAN+rVV10": 25.0, "optB88-vdW": 100.0, "RPBE": 25.0}, {"member": "Co2(CO)8", "note": "With no Hubbard U, rev-vdW-DF2 forms CoO from its elements with a static energy of -1.58 eV, 32% less in size than r²SCAN+rVV10's -2.33, so it may miss an oxide. The precursor's carbon has no sink in the model's main runs, so any that stays shuts the face, and limits the growth by assumption. A lack of deposition by the precursor alone, or a window's upper end, is therefore no sign that it's stable. In the other limit, if its carbon can also become graphite with no barrier, which may be too easy, the precursor alone first goes on depositing at 50 °C in rev-vdW-DF2. Only bare C atoms and chains become graphite, so any other fragments can jam the face, and delay that by over 100 K.", "rev-vdW-DF2": 0.0, "r²SCAN+rVV10": 0.0, "optB88-vdW": 0.0, "RPBE": 0.0}, {"member": "CoCl2", "note": "With shared crowding, 25 K. At 250 °C rev-vdW-DF2 favours solid CoCl2 after CoCl2, by 0.04 eV an atom. The model keeps such atoms on top, for another dose to remove, so a real film may be less pure, or that solid. For this halide the functionals may err downhill. rev-vdW-DF2's enthalpy of 1/2 [CoCl2]2(g) → Co(s) + Cl2(g) at 25 °C is 0.99 eV, 40% under ωB97M-V's 1.66 (which uses the metal's measured sublimation), and optB88-vdW's is near it. So their growth, above all by the precursor alone, may be false or begin too cold. In rev-vdW-DF2 CoCl2's dose is over 10,000 times its vapour pressure at 50 to 225 °C, so it would probably just condense there. The model doesn't let it, so any growth there may be false.", "r²SCAN+rVV10": 50.0, "RPBE": 50.0}, {"member": "CoCp(CO)2", "note": "With shared crowding, 125 K. The precursor's own deposition leaves 0 K of rev-vdW-DF2's window if its carbon can also become graphite with no barrier. At 375 °C rev-vdW-DF2 favours solid C after CoCp(CO)2, by 1.15 eV an atom. The model keeps such atoms on top, for another dose to remove, so a real film may be less pure, or that solid. With no Hubbard U, rev-vdW-DF2 forms CoO from its elements with a static energy of -1.58 eV, 32% less in size than r²SCAN+rVV10's -2.33, so it may miss an oxide. The precursor's carbon has no sink in the model's main runs, so any that stays shuts the face, and limits the growth by assumption. A lack of deposition by the precursor alone, or a window's upper end, is therefore no sign that it's stable. In the other limit, if its carbon can also become graphite with no barrier, which may be too easy, the precursor alone first goes on depositing at 225 °C in rev-vdW-DF2. Only bare C atoms and chains become graphite, so any other fragments can jam the face, and delay that by over 100 K. Near or below the simulated amounts of C*, DFT's layers rebuild the face or react, so their saturation is unsure, and a real face may go on reacting.", "rev-vdW-DF2": 100.0, "optB88-vdW": 75.0, "RPBE": 25.0}, {"member": "CoCp2", "note": "With shared crowding, 125 K. The precursor's own deposition leaves 0 K of rev-vdW-DF2's window if its carbon can also become graphite with no barrier. At 375 °C rev-vdW-DF2 favours solid C after CoCp2, by 1.12 eV an atom. The model keeps such atoms on top, for another dose to remove, so a real film may be less pure, or that solid. The precursor's carbon has no sink in the model's main runs, so any that stays shuts the face, and limits the growth by assumption. A lack of deposition by the precursor alone, or a window's upper end, is therefore no sign that it's stable. Only bare C atoms and chains become graphite, so any other fragments can jam the face, and delay that by over 100 K. Near or below the simulated amounts of C*, DFT's layers rebuild the face or react, so their saturation is unsure, and a real face may go on reacting.", "rev-vdW-DF2": 100.0, "optB88-vdW": 75.0, "RPBE": 0.0}, {"member": "CoH(PF3)4", "note": "With shared crowding, 25 K. Growth counts as self-limited at 500 to 575 °C in rev-vdW-DF2, though it's unlimited at a lower temperature. Only thresholds tell the two apart, so it may still rise in step with the dose.", "rev-vdW-DF2": 0.0, "r²SCAN+rVV10": 0.0, "optB88-vdW": 0.0, "RPBE": 0.0}]}]}